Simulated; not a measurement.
{"material": "P-6m2 NbN(10-12) on Fm-3m LaP(100)", "family": "metals on semiconductors and insulators", "design": {"substrate": "LaP", "film": "NbN P-6m2", "fit": 1}, "method": "One abrupt interface between two stoichiometric slabs in vacuum, at 0 K, with the film strained to the substrate. Indices are on the axes of each space group's standard setting. Each crystal was relaxed beforehand in r²SCAN+rVV10 in VASP. The learned potential PET-MAD ranked its faces and endings, and with D3 chose the arrangement, and but for magnetic metals and some other magnets set the film's thinning and inner displacements and each slab's far face, which DFT holds as they are. r²SCAN+rVV10 in our DFT code (PAW, 480 eV, dipole correction) relaxed up to 6 Å on each side of the interface, and the same atoms of each slab alone, for up to three pairs of endings. The values are those of the pair with the highest work of separation less the cost of its two cuts, which is the potential's less what the bare slabs gain in DFT. Band edges are those of the unstrained bulk crystals in HSE06, plus any spin–orbit shift from r²SCAN in VASP, lined up by the atoms' potentials in each slab's middle, and followed to the interface along any field there.", "check_against_measurements": {"summary": "The barriers were compared with published measurements on 249 pairs, whatever face was measured and with a pair's two barriers related by its measured gap, and were 0.45 eV off for electrons and 0.53 for holes (root mean square), with the largest misses on wide gaps. Their differences between two substrates under one metal beat predicting none, though for electrons only narrowly without the gaps of over 5 eV, but those between two metals on one substrate didn't: they were 0.44 eV off against 0.38, though 70% of those measured at 0.2 eV or more had the right sign. The works were compared with those of 62 pairs, mostly from liquid drops on ceramics or glass and then raised by 28% (the median by which the solid metals' calculated surface energies exceed their liquids' measured surface tensions), and were 0.76 J/m² too high on average, most of all on nitrides, SiC and diamond, and their differences were worse than predicting none (1.04 against 0.54 J/m²). The dipole is unchecked. Where two metals' barriers were calculated to differ by 0.65 eV or more, the measured difference was typically a third of that, so a ranking of metals is the calculation's, and may not hold in real contacts. The 25 electron barriers that were calculated at 0.6 eV or less, with 1.5 eV or more for holes, were 0.5 eV too low on average. About a fifth of the library was added after this comparison: most of its magnets, ordered alloys and semimetals, every crystal of over 24 atoms, and those with Pr, Nd or a noble gas. Eleven electron barriers with those metals, seven of them Cr's, were then 0.77 eV off, or 0.43 without Cr on BN, which was 2.2 eV too low. Three more were stopped unfinished.", "properties": {"electron barrier": {"bar": "missed, with an error in a change of substrate of 0.63 eV, against a bar of 0.40 and 1.31 for predicting no change", "least_change_taken_as_resolved": "0.65 eV"}, "hole barrier": {"bar": "missed, with an error in a change of substrate of 0.80 eV, against a bar of 0.40 and 1.71 for predicting no change", "least_change_taken_as_resolved": "0.8 eV"}}, "failed": {"a barrier's change between two metals on one substrate": "an error of 0.44 eV, against a bar of 0.40 and 0.38 for predicting no change", "work of separation": "an error in a change of 1.04 J/m², against a bar of 0.45 and 0.54 for predicting no change"}}, "known_limit": "Against measurements of liquid metals on crystals with a gap, this method's works of separation did worse than predicting no change. They are those of ideal, clean faces, and can be many times the measured ones, above all on diamond, SiC and nitrides. Our DFT code often warns that a k-mesh, which is shifted off Γ, lacks the crystal's symmetry. For 107 bulk crystals with that warning, the HSE06 gaps were within 0.1 eV of VASP's. Its effect on the slabs is untested.", "warnings": ["Nothing tests how far the two crystals would react in time, or whether this interface could be grown. Other faces, endings or oxygen contents can give very different values."], "caution": "Some of these results are doubtful; see the notes after them.", "substrate": {"formula": "LaP", "space_group": "Fm-3m", "lattice_lengths_A": [6.05, 6.05, 6.05], "face": "(100)", "cells_in_the_ending": 1, "outer_planes_before_relaxing": "LaP, LaP at 3.0 Å", "on_the_relaxed_bare_face": "each element's outermost atom lies at a depth of 0.0 Å for P and 0.0 Å for La", "hse06_gap_eV": 0.07, "r2scan_rvv10_gap_without_spin_orbit_coupling_eV": 0.05, "spin_orbit_coupling_included": true, "bare_ionisation_energy_eV": 3.98, "bare_electron_affinity_eV": 3.91}, "film": {"formula": "NbN", "space_group": "P-6m2", "lattice_lengths_A": [2.948, 2.948, 2.873], "face": "(10-12)", "cells_in_the_ending": 1, "outer_planes_before_relaxing": "Nb, N at 0.8 Å, Nb at 1.3 Å, N at 2.1 Å", "on_the_relaxed_bare_face": "each element's outermost atom lies at a depth of 0.0 Å for Nb and 0.8 Å for N", "note": "The lattice lengths are the unstrained crystal's, and the bare levels the strained film's.", "bare_work_function_eV": 4.04}, "fit": "2 cells of NbN(10-12) on 2 of LaP(100), with [1-210] along [001], in 36.6 Å² and 72 atoms; the film is strained by +3.3% and +2.6% in the plane and −1.2% along its normal", "values": {"electron_barrier_eV": -0.41, "hole_barrier_eV": 0.49, "work_of_separation_J_per_m2": 2.52, "shortest_distance_across_A": 2.67, "interface_dipole_eV": 0.55}, "standard_errors": {"electron_barrier_eV": 0.41, "hole_barrier_eV": 0.41, "interface_dipole_eV": 0.41}, "definitions": {"electron_barrier_eV": "The substrate's conduction edge less the Fermi level.", "hole_barrier_eV": "The Fermi level less the substrate's valence edge.", "work_of_separation_J_per_m2": "The energy to part the interface into two relaxed slabs, with the film still strained.", "shortest_distance_across_A": "The shortest distance between an atom of the substrate and one of the film.", "interface_dipole_eV": "How far joining raises the film's levels against the substrate's, from where a common vacuum level puts them.", "standard_errors": "Rough allowances for tied endings, a field in a slab, charge in r²SCAN's bands or a semimetal's gap on the k-mesh. They aren't statistical, and leave out the method's own error."}, "search": ["the learned potential PET-MAD, with D3's dispersion, relaxed 32 placings of 2 pairs of endings, and has a work of separation of 2.70 J/m² for this one", "LaP ends, before relaxing and in one cell of its face, in LaP, LaP at 3.0 Å", "NbN ends, before relaxing and in one cell of its face, in Nb, N at 0.8 Å, Nb at 1.3 Å, N at 2.1 Å"], "other_endings": ["in the same DFT with NbN ending in N, Nb at 0.4 Å, N at 1.3 Å, Nb at 1.7 Å, which ranks 0.23 J/m² behind: electron barrier −0.35 eV, hole barrier 0.43 eV, dipole +0.44 eV and work of separation 2.45 J/m², with a bare work function of 3.99 eV for NbN and N–La nearest across (its joined cell's furthest atom, of P, moved 0.77 Å; less sure, for charge in r²SCAN's own bands and a negative barrier)"], "bonding": "shortest distance across 2.67 Å (Nb–P, the film's atom first); contacts within 1.17 times their covalent radii and 0.7 Å of both atoms' shortest: Nb–P 13.7 per nm² at 2.67–2.69 Å, N–La 2.7 per nm² at 3.05 Å, Nb–La 13.7 per nm² at 3.10–3.37 Å", "structure": {"cell_A": [[4.278, 4.278, 0.0], [-4.278, 4.278, 0.0], [0.0, 0.0, 48.0]], "symbols": "La P La P La P La P La P La P La P La P La P La P La P La P La P La P La P La P N Nb N Nb N Nb N Nb N Nb N Nb N Nb N Nb N Nb N Nb N Nb N Nb N Nb N Nb N Nb N Nb N Nb N Nb N Nb N Nb", "substrate_atoms": 32, "positions_from_the_learned_potential_A": [[2.14, 2.15, 6.62], [-0.0, 0.01, 6.57], [0.0, 0.01, 9.57], [2.13, 2.14, 9.54], [2.14, 2.14, 12.55], [0.0, 0.0, 12.55], [0.0, 0.0, 15.57], [2.14, 2.14, 15.57], [2.14, 2.14, 18.6], [0.0, 0.0, 18.6], [0.0, 0.0, 21.62], [2.14, 2.14, 21.62], [-2.1, 6.38, 24.54], [4.27, 4.28, 24.61], [4.16, 4.38, 27.52], [-1.92, 6.18, 28.19], [-2.14, 2.15, 6.62], [-0.0, 4.29, 6.57], [0.0, 4.29, 9.57], [2.13, 6.42, 9.54], [-2.14, 2.14, 12.55], [0.0, 4.28, 12.55], [0.0, 4.28, 15.57], [-2.14, 2.14, 15.57], [-2.14, 2.14, 18.6], [0.0, 4.28, 18.6], [0.0, 4.28, 21.62], [-2.14, 2.14, 21.62], [2.12, 6.43, 24.59], [0.02, 4.25, 24.61], [0.25, 4.01, 27.48], [1.96, 6.57, 27.69], [-3.09, 5.2, 41.43], [1.55, 2.71, 40.72], [0.01, 4.24, 40.25], [0.06, 6.34, 39.66], [0.51, 1.6, 39.02], [0.55, 3.71, 38.27], [-1.04, 5.29, 37.92], [-1.02, 7.41, 37.08], [-0.5, 2.61, 36.62], [-0.47, 4.73, 35.83], [-2.07, 6.32, 35.42], [2.22, 4.16, 34.59], [-1.52, 3.64, 34.18], [-1.52, 5.77, 33.33], [1.19, 3.07, 32.94], [1.19, 5.19, 32.1], [-2.55, 4.66, 31.7], [1.73, 2.52, 30.76], [0.16, 4.09, 30.47], [0.21, 6.22, 29.71], [-0.95, 7.34, 41.43], [3.69, 4.84, 40.72], [2.15, 6.38, 40.25], [-2.08, 4.2, 39.66], [2.65, 3.74, 39.02], [2.68, 5.85, 38.27], [1.1, 7.43, 37.92], [-3.16, 5.27, 37.08], [1.64, 4.75, 36.62], [1.67, 6.86, 35.83], [0.07, 8.46, 35.42], [0.09, 2.03, 34.59], [0.62, 5.77, 34.18], [0.63, 7.9, 33.35], [3.33, 5.2, 32.96], [-0.93, 3.06, 32.1], [-0.41, 6.81, 31.71], [3.86, 4.67, 30.91], [2.31, 6.22, 30.62], [-1.97, 4.04, 29.71]], "relaxed_positions_A": [[2.14, 2.15, 6.62], [-0.0, 0.01, 6.57], [0.0, 0.01, 9.57], [2.13, 2.14, 9.54], [2.14, 2.14, 12.55], [0.0, 0.0, 12.55], [0.0, 0.0, 15.57], [2.14, 2.14, 15.57], [2.14, 2.14, 18.6], [0.0, 0.0, 18.6], [0.0, 0.0, 21.62], [2.14, 2.14, 21.62], [-2.13, 6.4, 24.58], [4.25, 4.3, 24.65], [4.11, 4.43, 27.59], [-1.91, 6.18, 28.26], [-2.14, 2.15, 6.62], [-0.0, 4.29, 6.57], [0.0, 4.29, 9.57], [2.13, 6.42, 9.54], [-2.14, 2.14, 12.55], [0.0, 4.28, 12.55], [0.0, 4.28, 15.57], [-2.14, 2.14, 15.57], [-2.14, 2.14, 18.6], [0.0, 4.28, 18.6], [0.0, 4.28, 21.62], [-2.14, 2.14, 21.62], [2.11, 6.44, 24.61], [0.01, 4.27, 24.61], [0.23, 4.04, 27.49], [1.94, 6.61, 27.67], [-3.06, 5.18, 41.45], [1.58, 2.69, 40.74], [0.04, 4.22, 40.27], [0.09, 6.32, 39.68], [0.54, 1.58, 39.04], [0.57, 3.69, 38.29], [-1.01, 5.28, 37.94], [-0.99, 7.39, 37.1], [-0.47, 2.59, 36.64], [-0.44, 4.71, 35.85], [-2.04, 6.31, 35.44], [2.25, 4.15, 34.62], [-1.5, 3.63, 34.2], [-1.49, 5.75, 33.36], [1.21, 3.05, 32.97], [1.21, 5.17, 32.17], [-2.51, 4.64, 31.71], [1.74, 2.52, 30.8], [0.18, 4.09, 30.55], [0.3, 6.17, 29.75], [-0.92, 7.32, 41.45], [3.72, 4.83, 40.74], [2.18, 6.36, 40.27], [-2.05, 4.18, 39.68], [2.68, 3.72, 39.04], [2.71, 5.83, 38.29], [1.12, 7.41, 37.94], [-3.13, 5.25, 37.1], [1.67, 4.73, 36.64], [1.69, 6.85, 35.85], [0.09, 8.44, 35.44], [0.12, 2.01, 34.62], [0.64, 5.76, 34.2], [0.66, 7.88, 33.37], [3.36, 5.18, 32.99], [-0.91, 3.05, 32.17], [-0.38, 6.78, 31.71], [3.87, 4.67, 30.93], [2.34, 6.2, 30.68], [-1.91, 3.96, 29.75]], "largest_force_eV_per_A": 0.062}, "notes_on_the_results": {"warnings": ["r²SCAN all but closes LaP's gap, so its edges are less sure.", "The Fermi level has reached r²SCAN's own conduction band, whose carriers hold it back, so the barriers are less sure. The edges are read just behind the relaxed atoms.", "A negative barrier's size isn't reliable, since the edges were corrected after the charge had settled, and the k-mesh misses the band's extremum. It means that there is little or no barrier, and that the other is about the gap."]}, "run_times": ["structure search with the learned potential PET-MAD and D3 (72 atoms): 157 s on 16 vCPUs (AMD EPYC).", "r²SCAN+rVV10 potentials and edges of a bulk crystal in our DFT code (2 atoms): 5 s on 16 vCPUs (AMD EPYC).", "HSE06 band edges of a bulk crystal in our DFT code (2 atoms): 6 s on 16 vCPUs (AMD EPYC).", "r²SCAN+rVV10 relaxation of a slab in our DFT code, 5 runs (32 to 72 atoms): 68 to 247 s each on 16 vCPUs (Intel Xeon).", "r²SCAN+rVV10 single point of a slab in our DFT code, 5 runs (32 to 72 atoms): 35 to 552 s each on 16 vCPUs (AMD EPYC, Intel Xeon)."]}